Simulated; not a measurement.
{"material": "P2₁/m MoTe₂(001) on Fm-3m HfO₂(111)", "family": "metals on semiconductors and insulators", "design": {"substrate": "HfO2 Fm-3m", "film": "MoTe2 P2_1/m", "fit": 1}, "method": "One abrupt interface between two stoichiometric slabs in vacuum, at 0 K, with the film strained to the substrate. Indices are on the axes of each space group's standard setting. Each crystal was relaxed beforehand in r²SCAN+rVV10 in VASP. The learned potential PET-MAD ranked its faces and endings, and with D3 chose the arrangement, and but for magnetic metals and some other magnets set the film's thinning and inner displacements and each slab's far face, which DFT holds as they are. r²SCAN+rVV10 in our DFT code (PAW, 480 eV, dipole correction) relaxed up to 6 Å on each side of the interface, and the same atoms of each slab alone, for up to three pairs of endings. The values are those of the pair with the highest work of separation less the cost of its two cuts, which is the potential's less what the bare slabs gain in DFT. Band edges are those of the unstrained bulk crystals in HSE06, plus any spin–orbit shift from r²SCAN in VASP, lined up by the atoms' potentials in each slab's middle, and followed to the interface along any field there.", "check_against_measurements": {"summary": "The barriers were compared with published measurements on 249 pairs, whatever face was measured and with a pair's two barriers related by its measured gap, and were 0.45 eV off for electrons and 0.53 for holes (root mean square), with the largest misses on wide gaps. Their differences between two substrates under one metal beat predicting none, though for electrons only narrowly without the gaps of over 5 eV, but those between two metals on one substrate didn't: they were 0.44 eV off against 0.38, though 70% of those measured at 0.2 eV or more had the right sign. The works were compared with those of 62 pairs, mostly from liquid drops on ceramics or glass and then raised by 28% (the median by which the solid metals' calculated surface energies exceed their liquids' measured surface tensions), and were 0.76 J/m² too high on average, most of all on nitrides, SiC and diamond, and their differences were worse than predicting none (1.04 against 0.54 J/m²). The dipole is unchecked. Where two metals' barriers were calculated to differ by 0.65 eV or more, the measured difference was typically a third of that, so a ranking of metals is the calculation's, and may not hold in real contacts. The 25 electron barriers that were calculated at 0.6 eV or less, with 1.5 eV or more for holes, were 0.5 eV too low on average. About a fifth of the library was added after this comparison: most of its magnets, ordered alloys and semimetals, every crystal of over 24 atoms, and those with Pr, Nd or a noble gas. Eleven electron barriers with those metals, seven of them Cr's, were then 0.77 eV off, or 0.43 without Cr on BN, which was 2.2 eV too low. Three more were stopped unfinished.", "properties": {"electron barrier": {"bar": "missed, with an error in a change of substrate of 0.63 eV, against a bar of 0.40 and 1.31 for predicting no change", "least_change_taken_as_resolved": "0.65 eV"}, "hole barrier": {"bar": "missed, with an error in a change of substrate of 0.80 eV, against a bar of 0.40 and 1.71 for predicting no change", "least_change_taken_as_resolved": "0.8 eV"}}, "failed": {"a barrier's change between two metals on one substrate": "an error of 0.44 eV, against a bar of 0.40 and 0.38 for predicting no change", "work of separation": "an error in a change of 1.04 J/m², against a bar of 0.45 and 0.54 for predicting no change"}}, "known_limit": "Against measurements of liquid metals on crystals with a gap, this method's works of separation did worse than predicting no change. They are those of ideal, clean faces, and can be many times the measured ones, above all on diamond, SiC and nitrides. Our DFT code often warns that a k-mesh, which is shifted off Γ, lacks the crystal's symmetry. For 107 bulk crystals with that warning, the HSE06 gaps were within 0.1 eV of VASP's. Its effect on the slabs is untested.", "warnings": ["Nothing tests how far the two crystals would react in time, or whether this interface could be grown. Other faces, endings or oxygen contents can give very different values."], "caution": "Some of these results are doubtful; see the notes after them.", "substrate": {"formula": "HfO2", "space_group": "Fm-3m", "lattice_lengths_A": [5.038, 5.038, 5.038], "face": "(111)", "cells_in_the_ending": 1, "outer_planes_before_relaxing": "O, Hf at 0.7 Å, O at 1.5 Å, O at 2.9 Å", "on_the_relaxed_bare_face": "each element's outermost atom lies at a depth of 0.0 Å for O and 0.8 Å for Hf", "hse06_gap_eV": 5.43, "r2scan_rvv10_gap_without_spin_orbit_coupling_eV": 4.29, "spin_orbit_coupling_included": true, "bare_ionisation_energy_eV": 7.86, "bare_electron_affinity_eV": 2.43}, "film": {"formula": "MoTe2", "space_group": "P2_1/m", "lattice_lengths_A": [6.331, 3.497, 14.167], "face": "(001)", "cells_in_the_ending": 1, "outer_planes_before_relaxing": "Te, Te at 0.6 Å, Mo₂ at 2.1 Å", "on_the_relaxed_bare_face": "each element's outermost atom lies at a depth of 0.0 Å for Te and 1.9 Å for Mo", "note": "The lattice lengths are the unstrained crystal's, and the bare levels the strained film's.", "bare_work_function_eV": 4.81}, "fit": "1 cell of MoTe₂(001) on 2 of HfO₂(111), with [010] along [10-1], in 22.0 Å² and 54 atoms; the film is strained by +1.9% and −2.5% in the plane and +0.8% along its normal", "values": {"electron_barrier_eV": 2.77, "hole_barrier_eV": 2.66, "work_of_separation_J_per_m2": 0.45, "shortest_distance_across_A": 3.27, "interface_dipole_eV": -0.39}, "standard_errors": {"electron_barrier_eV": 0.05, "hole_barrier_eV": 0.05, "interface_dipole_eV": 0.05}, "definitions": {"electron_barrier_eV": "The substrate's conduction edge less the Fermi level.", "hole_barrier_eV": "The Fermi level less the substrate's valence edge.", "work_of_separation_J_per_m2": "The energy to part the interface into two relaxed slabs, with the film still strained.", "shortest_distance_across_A": "The shortest distance between an atom of the substrate and one of the film.", "interface_dipole_eV": "How far joining raises the film's levels against the substrate's, from where a common vacuum level puts them.", "standard_errors": "Rough allowances for tied endings, a field in a slab, charge in r²SCAN's bands or a semimetal's gap on the k-mesh. They aren't statistical, and leave out the method's own error."}, "search": ["the learned potential PET-MAD, with D3's dispersion, relaxed 32 placings of 2 pairs of endings, and has a work of separation of 0.58 J/m² for this one", "HfO₂ ends, before relaxing and in one cell of its face, in O, Hf at 0.7 Å, O at 1.5 Å, O at 2.9 Å", "MoTe₂ ends, before relaxing and in one cell of its face, in Te, Te at 0.6 Å, Mo₂ at 2.1 Å"], "other_endings": ["in the same DFT with MoTe₂ ending in another arrangement of the same planes, which ranks 0.01 J/m² behind: electron barrier 2.77 eV, hole barrier 2.66 eV, dipole −0.38 eV and work of separation 0.45 J/m², with a bare work function of 4.83 eV for MoTe₂ and Te–O nearest across (its joined cell's furthest atom, of Te, moved 0.61 Å)", "another pair of endings ties with the first, in this ranking or in the potential's alone, so its values could have come first"], "bonding": "shortest distance across 3.27 Å (Te–O, the film's atom first); contacts within 1.17 times their covalent radii and 0.7 Å of both atoms' shortest: Te–Hf 4.5 per nm² at 3.37 Å", "structure": {"cell_A": [[3.562, 0.0, 0.0], [0.0, 6.17, 0.0], [0.0, 0.0, 46.08]], "symbols": "O Hf O O Hf O O Hf O O Hf O O Hf O O Hf O O Hf O O Hf O O Hf O O Hf O O Hf O O Hf O O Hf O O Hf O Te Te Mo Mo Te Te Te Te Mo Mo Te Te", "substrate_atoms": 42, "positions_from_the_learned_potential_A": [[0.0, 2.06, 6.79], [3.56, 6.16, 7.59], [1.78, 1.03, 8.32], [0.0, 6.17, 9.73], [1.78, 1.03, 10.47], [3.56, 2.06, 11.2], [1.78, 1.03, 12.66], [0.0, 2.06, 13.39], [0.0, 0.0, 14.12], [0.0, 2.06, 15.57], [0.0, 0.0, 16.3], [1.78, 1.03, 17.03], [0.0, 0.0, 18.48], [1.78, 1.03, 19.21], [0.0, 2.06, 19.93], [1.78, 1.0, 21.38], [3.56, 2.05, 22.13], [0.0, 0.06, 22.92], [3.56, 2.14, 24.33], [3.56, 6.16, 25.03], [1.78, 0.97, 25.76], [1.78, 5.14, 6.79], [1.78, 3.08, 7.59], [0.0, 4.11, 8.32], [1.78, 3.08, 9.73], [3.56, 4.11, 10.47], [1.78, 5.14, 11.2], [3.56, 4.11, 12.66], [1.78, 5.14, 13.39], [1.78, 3.09, 14.12], [1.78, 5.14, 15.57], [1.78, 3.09, 16.3], [3.56, 4.11, 17.03], [1.78, 3.09, 18.48], [0.0, 4.11, 19.21], [1.78, 5.14, 19.93], [3.56, 4.15, 21.43], [1.78, 5.16, 22.12], [1.78, 3.03, 22.84], [1.78, 5.08, 24.24], [1.78, 3.11, 24.98], [3.56, 4.2, 25.84], [1.79, 0.53, 39.29], [0.01, 3.64, 38.73], [0.01, 6.09, 37.33], [1.78, 2.15, 37.12], [1.78, 4.58, 35.76], [3.56, 1.52, 35.18], [3.55, 4.11, 32.33], [1.77, 0.97, 31.77], [1.77, 4.73, 30.37], [3.55, 2.46, 30.21], [3.55, 0.03, 28.77], [1.77, 3.07, 28.29]], "relaxed_positions_A": [[0.0, 2.06, 6.79], [3.56, 6.16, 7.59], [1.78, 1.03, 8.32], [0.0, 6.17, 9.73], [1.78, 1.03, 10.47], [3.56, 2.06, 11.2], [1.78, 1.03, 12.66], [0.0, 2.06, 13.39], [0.0, 0.0, 14.12], [0.0, 2.06, 15.57], [0.0, 0.0, 16.3], [1.78, 1.03, 17.03], [0.0, 0.0, 18.48], [1.78, 1.03, 19.21], [0.0, 2.06, 19.93], [1.78, 1.0, 21.38], [3.56, 2.05, 22.14], [-0.0, 0.06, 22.92], [3.56, 2.14, 24.32], [3.56, 6.16, 25.04], [1.78, 0.97, 25.75], [1.78, 5.14, 6.79], [1.78, 3.08, 7.59], [0.0, 4.11, 8.32], [1.78, 3.08, 9.73], [3.56, 4.11, 10.47], [1.78, 5.14, 11.2], [3.56, 4.11, 12.66], [1.78, 5.14, 13.39], [1.78, 3.09, 14.12], [1.78, 5.14, 15.57], [1.78, 3.09, 16.3], [3.56, 4.11, 17.03], [1.78, 3.09, 18.48], [0.0, 4.11, 19.21], [1.78, 5.14, 19.93], [3.56, 4.15, 21.43], [1.78, 5.15, 22.13], [1.78, 3.03, 22.83], [1.78, 5.08, 24.24], [1.78, 3.11, 24.99], [3.56, 4.19, 25.83], [1.79, 0.33, 39.56], [0.0, 3.44, 39.0], [0.0, 5.88, 37.61], [1.78, 1.94, 37.4], [1.78, 4.38, 36.04], [3.55, 1.32, 35.45], [3.56, 4.16, 32.43], [1.78, 1.03, 31.85], [1.78, 4.76, 30.49], [3.56, 2.53, 30.28], [3.56, 0.1, 28.9], [1.78, 3.13, 28.36]], "largest_force_eV_per_A": 0.078}, "notes_on_the_results": {"warnings": ["MoTe₂ has few states at its Fermi level, which its faces, strain or doping can therefore move, and it's calculated without spin–orbit coupling. On this k-mesh its slab shows a gap of 0.10 eV, within which that level is unsure, and the standard errors allow half of it."]}, "run_times": ["structure search with the learned potential PET-MAD and D3 (54 atoms): 159 s on 16 vCPUs (AMD EPYC).", "r²SCAN+rVV10 potentials and edges of a bulk crystal in our DFT code (3 atoms): 7 s on 16 vCPUs (Intel Xeon).", "HSE06 band edges of a bulk crystal in our DFT code (3 atoms): 8 s on 16 vCPUs (Intel Xeon).", "r²SCAN+rVV10 relaxation of a slab in our DFT code, 5 runs (12 to 54 atoms): 22 to 629 s each on 16 vCPUs (AMD EPYC, Intel Xeon).", "r²SCAN+rVV10 single point of a slab in our DFT code, 5 runs (12 to 54 atoms): 19 to 386 s each on 16 vCPUs (AMD EPYC, Intel Xeon)."]}